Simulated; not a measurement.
{"property": "local vibrational modes of a defect", "host": "monoclinic HfO₂", "formula": "HfO2", "defect": "C on a site of O paired with an interstitial Cu", "symbol": "C_O–Cu_i", "charge": "0", "space_group_of_the_host": "P2_1/c", "series": ["Local modes of C on a site of O paired with another defect, in monoclinic HfO₂", "Local modes of C_O–Cu_i in monoclinic HfO₂, by charge", "Local modes of C_O–Cu_i(0) across hosts"], "method": "Every value is calculated by DFT, and not measured, in the plane-wave PAW program VASP 6.6.1, and is in the meta-GGA r²SCAN unless it's under another method's name. The cell has 96 sites, on the lattice of r²SCAN in our DFT code, with one mean-value k-point, a cutoff of 500 eV and the PAW files C_GW_new, Cu_GW, Hf_sv_GW and O_GW_new. Each run began with a rough one in PBEsol. The form and spin that it starts from were the lowest at this charge in HSE06, in a search of many sites, shapes and spins in our DFT code, on an earlier build, in which this charge is stable for some Fermi levels. That leaves out states whose carrier spreads into the host's bands. Such a search misses a lower form in about 4% of cases. r²SCAN relaxed that start, and moved the light atom (C#1) by ±0.02 Å along three axes. The other force constants began as the perfect supercell's in r²SCAN, with guessed springs for new bonds. Those that a local mode needs were then calculated, by further moves along it, until at least 95% of it lay along calculated moves. That analysis is by our own code. To compare methods, the screened hybrid HSE06 and the GGAs PBEsol and RPBE were each set to relax the defect in that cell, and to move one light atom there along its stiffest axis. All keep that one lattice. Each method's own would change its values. There is no dispersion term, spin–orbit coupling, temperature or zero-point expansion of the lattice.", "lab_check": "For modes of heavier atoms, r²SCAN passed a check against 45 measured lines in semiconductors, with none in an oxide. It found no mode for one. Its harmonic values of the rest were 2.0% off on average and 9% at worst, and its changes between defects in one host were 8% off, with the right sign in 269 of the 270 that were over 3%. HSE06 was about 2% off, and PBEsol and RPBE 3 to 4% too low. Over both H and heavier atoms, 45 isotope shifts were 4.6% off. Most of the measured lines were read in abstracts, reviews and tables, and no mode in a gap of the host's bands was among them.", "known_error": "In 95 defects in oxides, nitrides and other crystals with wide gaps, a cell of about twice this size changed local modes by 0.5% on average and 2.6% at most, but for one that relaxed otherwise. A 2×2×2 k-mesh changed those of about 120 defects by 0.2% on average and 3% at most. Harder PAW files at 950 eV changed 115 defects' modes by 0.5% on average and 7% at most. Moving every atom changed three defects' by at most 0.2%. A mode near a band's edge can count as local in one cell and not in another, and one can be missed if it's weakly localised, above all in a gap, or if it lies mostly on a displaced neighbour. Under 1,000 cm⁻¹ HSE06's values, which come from its forces, are now and then rough. ", "definitions": "A local mode here lies outside the perfect crystal's phonon bands (over 1% above their top, or in a gap and 2.5% clear of them), and has at least 30% of its kinetic energy on the light atoms and their neighbours. The defect's other atoms may have modes of their own, which are given apart, and only where they were calculated and lie over 2% above the bands. The point group is that of the atoms within about 3 Å of the defect, to 0.05 Å. Modes that it makes degenerate are given as one, at their mean, since the cell's shape and its k-points can split them, and can lower the point group too. Wavenumbers are harmonic unless they're called anharmonic, and are for each element's commonest isotope. Whether a mode shows in infrared absorption or Raman scattering isn't calculated. A light atom's force constants and own wavenumbers are with every other atom held, along its three principal axes, and aren't lines of a spectrum. Its quartiles are those of the wavenumbers among which its kinetic energy along that axis is shared once all atoms move. Inside the host's bands these are rough, since they rest mostly on the perfect crystal's force constants, and are no sharp lines. A small v is a vacancy.", "structure_in_r²SCAN": {"shape": "One Cu lies between the sites, with 1 C at 1.86 Å, 3 O at 1.89 to 2.44 Å and 4 Hf at 2.59 to 2.85 Å. One C lies on a 4-fold site of O, with 1 Cu at 1.86 Å, 4 Hf at 2.20 to 2.32 Å and 6 O at 2.65 to 2.85 Å. Those two atoms are 1.86 Å apart.", "point_group": "C1", "atoms_Å": {"C#1": "0.000 0.000 0.000", "Cu#2": "1.454 0.853 -0.783", "Hf#3": "0.458 1.533 1.506", "Hf#4": "-1.651 -1.102 0.960", "Hf#5": "0.904 -1.675 -1.258", "Hf#6": "-1.251 1.037 -1.653", "O#7": "-2.440 -0.462 -0.938", "O#8": "-0.708 2.605 -0.210", "O#9": "-0.558 -0.078 2.655", "O#10": "0.340 -0.145 -2.709"}, "largest_force_left_eV/Å": 0.009}, "electrons_in_r²SCAN": {"net_spin_μB": 1, "moments_in_the_atoms'_spheres_μB": {"C#1": 0.35, "Cu#2": 0.12, "Hf#6": 0.12}, "least_gap_within_one_spin_at_the_k_point_eV": 1.15, "energies_of_other_net_spins_above_it_unrelaxed_eV": {"3 μB": 3.33}}, "top_of_the_host's_phonon_bands_in_r²SCAN": "820 cm⁻¹, from the force constants of a perfect cell of 144 sites. Those lack the long-range field of the longest longitudinal optical waves, which may lie higher, or in a gap. Without that field a gap among the optical bands can also close, and a mode in it then isn't listed.", "local_modes": "In r²SCAN none was found about C#1, whose motion is shared among the host's own modes, or only weakly localised.", "light_atoms_in_r²SCAN": [{"atom": "C#1", "neighbours_Å": {"Cu#2": 1.859, "Hf#3": 2.197, "Hf#4": 2.205, "Hf#5": 2.281, "Hf#6": 2.318, "O#7": 2.655, "O#8": 2.708, "O#9": 2.714, "O#10": 2.735}, "principal_axes": [{"axis": "-0.77 -0.44 0.46", "force_constant_eV/Å²": 26.6, "own_wavenumber_cm⁻¹": 776, "quartiles_cm⁻¹": [790, 820, 820]}, {"axis": "0.09 0.64 0.76", "force_constant_eV/Å²": 19.1, "own_wavenumber_cm⁻¹": 657, "quartiles_cm⁻¹": [610, 660, 740]}, {"axis": "-0.63 0.63 -0.46", "force_constant_eV/Å²": 12.0, "own_wavenumber_cm⁻¹": 522, "quartiles_cm⁻¹": [440, 510, 580]}]}], "own_wavenumber_of_C#1_along_its_stiffest_axis": {"by_method_cm⁻¹": {"r²SCAN": 776, "HSE06": 757, "PBEsol": 767, "RPBE": 765}, "methods'_range_as_%_of_their_mean": 2.4}, "bonds_by_method_Å": {"C#1–Cu#2": {"r²SCAN": 1.859, "HSE06": 1.875, "PBEsol": 1.856, "RPBE": 1.871}}, "host_crystal": {"primitive_cell_Å": ["5.1136 0.0000 -0.0068", "0.0000 5.1816 0.0000", "-0.8647 0.0000 5.2237"], "supercell_matrices": {"96 sites": [[0, 0, -2], [2, 0, 1], [-1, -2, 0]]}}, "run_times": ["r²SCAN relaxation, force constants and local modes, in VASP, in the small cell (97 atoms): 2,370 s on 32 vCPUs (AMD EPYC).", "HSE06 relaxation and displacements, in VASP, in the small cell (97 atoms): 6,774 s on 32 vCPUs (AMD EPYC).", "PBEsol relaxation and displacements, in VASP, in the small cell (97 atoms): 1,589 s on 32 vCPUs (AMD EPYC).", "RPBE relaxation and displacements, in VASP, in the small cell (97 atoms): 1,065 s on 32 vCPUs (AMD EPYC).", "r²SCAN single point at another spin, in VASP, in the small cell (97 atoms): 188 s on 32 vCPUs (Intel Xeon)."]}